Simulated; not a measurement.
{"material": "I4₁/amd BaCu₂O₂(100) on R-3 ZnSnF₆(01-12)", "family": "junctions of semiconductors and insulators", "design": {"substrate": "ZnSnF6", "film": "BaCu2O2", "fit": 1}, "method": "One abrupt interface between two stoichiometric slabs in vacuum, at 0 K, with the film strained to the substrate. Indices are on the axes of each space group's standard setting. Each crystal was relaxed beforehand in r²SCAN+rVV10 in VASP. The learned potential PET-MAD ranked its faces and endings, and with D3 chose the arrangement, and but for magnetic metals and some other magnets set the film's thinning and inner displacements and each slab's far face, which DFT holds as they are. r²SCAN+rVV10 in our DFT code (PAW, 480 eV, dipole correction) relaxed up to 6 Å on each side of the interface, and the same atoms of each slab alone, for up to three pairs of endings. The values are those of the pair with the highest work of separation less the cost of its two cuts, which is the potential's less what the bare slabs gain in DFT. Band edges are those of the unstrained bulk crystals in HSE06, plus any spin–orbit shift from r²SCAN in VASP, lined up by the atoms' potentials in each slab's middle, and followed to the interface along any field there.", "check_against_measurements": {"summary": "The valence offsets were compared with published measurements on 103 pairs, whatever face was measured, and the conduction offsets on 40, many of them derived from measured gaps. They were 0.91 and 0.93 eV off (root mean square). Half of the valence offsets were within 0.38 eV, but 19 missed by over 1 eV, and the worst by 3.9 eV. Sorted afterwards, those with a face that is said to be made neutral by a partly filled plane, or with a warning of a field, did no better than predicting no change, and those with a gap of over 6 eV were about 1.2 eV off. The work and the dipole are unchecked. About a fifth of the library was added after this comparison: most of its magnets, ordered alloys and semimetals, every crystal of over 24 atoms, and those with Pr, Nd or a noble gas.", "properties": {"valence offset": {"bar": "missed, with a mean error in a change of 0.92 eV, against a bar of 0.35 and 1.76 for predicting no change", "least_change_taken_as_resolved": "0.95 eV"}, "conduction offset": {"bar": "missed, with a mean error in a change of 0.70 eV, against a bar of 0.35 and 1.42 for predicting no change", "least_change_taken_as_resolved": "0.95 eV"}}}, "known_limit": "Our DFT code often warns that a k-mesh, which is shifted off Γ, lacks the crystal's symmetry. For 107 bulk crystals with that warning, the HSE06 gaps were within 0.1 eV of VASP's. Its effect on the slabs is untested.", "warnings": ["Nothing tests how far the two crystals would react in time, or whether this interface could be grown. Other faces, endings or oxygen contents can give very different values."], "caution": "Some of these results are doubtful; see the notes after them.", "substrate": {"formula": "ZnSnF6", "space_group": "R-3", "lattice_lengths_A": [5.0, 5.0, 13.991], "face": "(01-12)", "cells_in_the_ending": 1, "outer_planes_before_relaxing": "F, F₂ at 1.3 Å, ZnSn at 1.8 Å, F₂ at 2.4 Å (the cut goes through a plane of F₂, and leaves it partly filled, with F)", "on_the_relaxed_bare_face": "each element's outermost atom lies at a depth of 0.0 Å for F, 1.7 Å for Sn and 2.0 Å for Zn", "hse06_gap_eV": 6.33, "r2scan_rvv10_gap_without_spin_orbit_coupling_eV": 4.55, "spin_orbit_coupling_included": true, "bare_ionisation_energy_eV": 11.96, "bare_electron_affinity_eV": 5.64}, "film": {"formula": "BaCu2O2", "space_group": "I4_1/amd", "lattice_lengths_A": [5.693, 5.693, 10.027], "face": "(100)", "cells_in_the_ending": 1, "outer_planes_before_relaxing": "Cu, Ba₂Cu₂O₄ at 1.4 Å, Cu₂ at 2.8 Å (the cut goes through a plane of Cu₂, and leaves it partly filled, with Cu)", "on_the_relaxed_bare_face": "each element's outermost atom lies at a depth of 0.0 Å for Cu, 0.2 Å for Ba and 0.3 Å for O", "note": "The lattice lengths are the unstrained crystal's, and the bare levels the strained film's.", "hse06_gap_eV": 2.58, "r2scan_rvv10_gap_without_spin_orbit_coupling_eV": 1.58, "spin_orbit_coupling_included": true, "bare_ionisation_energy_eV": 4.31, "bare_electron_affinity_eV": 1.73}, "fit": "1 cell of BaCu₂O₂(100) on 2 of ZnSnF₆(01-12), with [010] along [01-1-1], in 54.8 Å² and 150 atoms; the film is strained by −0.3% and −3.6% in the plane and +1.8% along its normal", "values": {"valence_offset_eV": 5.4, "conduction_offset_eV": 1.66, "work_of_separation_J_per_m2": 0.45, "shortest_distance_across_A": 2.1, "interface_dipole_eV": -2.25, "alignment": "staggered (type II), with the lower conduction edge in ZnSnF₆ and the higher valence edge in BaCu₂O₂"}, "standard_errors": {"valence_offset_eV": 0.2, "conduction_offset_eV": 0.2, "interface_dipole_eV": 0.2}, "definitions": {"valence_offset_eV": "The film's valence edge less the substrate's.", "conduction_offset_eV": "The film's conduction edge less the substrate's.", "work_of_separation_J_per_m2": "The energy to part the interface into two relaxed slabs, with the film still strained.", "shortest_distance_across_A": "The shortest distance between an atom of the substrate and one of the film.", "interface_dipole_eV": "How far joining raises the film's levels against the substrate's, from where a common vacuum level puts them.", "standard_errors": "Rough allowances for tied endings, a field in a slab, charge in r²SCAN's bands or a semimetal's gap on the k-mesh. They aren't statistical, and leave out the method's own error."}, "search": ["the learned potential PET-MAD, with D3's dispersion, relaxed 32 placings, and has a work of separation of 0.88 J/m² for this one", "ZnSnF₆ ends, before relaxing and in one cell of its face, in F, F₂ at 1.3 Å, ZnSn at 1.8 Å, F₂ at 2.4 Å (the cut goes through a plane of F₂, and leaves it partly filled, with F)", "BaCu₂O₂ ends, before relaxing and in one cell of its face, in Cu, Ba₂Cu₂O₄ at 1.4 Å, Cu₂ at 2.8 Å (the cut goes through a plane of Cu₂, and leaves it partly filled, with Cu)"], "other_endings": [], "bonding": "shortest distance across 2.10 Å (Cu–F, the film's atom first); contacts within 1.17 times their covalent radii and 0.7 Å of both atoms' shortest: Cu–F 1.8 per nm² at 2.10 Å, Ba–F 5.5 per nm² at 2.66–3.12 Å", "structure": {"cell_A": [[0.0, 5.485, 0.0], [-10.0, 0.0, 0.0], [0.0, 0.0, 51.84]], "symbols": "F F F Zn Sn F F F F F F Zn Sn F F F F F F Zn Sn F F F F F F Zn Sn F F F F F F Zn Sn F F F F F F Zn Sn F F F F F F Zn Sn F F F F F F Zn Sn F F F F F F Zn Sn F F F F F F Zn Sn F F F Cu Ba Ba Cu Cu O O O O Cu Cu Ba Ba Cu Cu O O O O Cu Cu Ba Ba Cu Cu O O O O Cu Cu Ba Ba Cu Cu O O O O Cu Cu Ba Ba Cu Cu O O O O Cu Cu Ba Ba Cu Cu O O O O Cu Cu Ba Ba Cu Cu O O O O Cu", "substrate_atoms": 80, "positions_from_the_learned_potential_A": [[-1.79, 4.76, 6.58], [-3.51, 2.9, 7.83], [-4.15, 0.16, 7.89], [-9.99, 1.8, 8.52], [-2.52, 4.57, 8.32], [-0.96, 3.46, 8.9], [-1.63, 0.79, 8.92], [-3.17, 4.37, 10.2], [-4.21, 1.62, 10.34], [-0.87, 5.19, 11.57], [-1.59, 2.42, 11.58], [-2.5, 4.13, 12.13], [-0.0, 1.39, 12.13], [-3.39, 0.37, 12.67], [-4.13, 3.08, 12.67], [-0.74, 1.16, 13.95], [-1.76, 3.89, 13.99], [-3.37, 1.98, 15.26], [-4.11, 4.69, 15.27], [-0.0, 0.93, 15.81], [-2.5, 3.67, 15.81], [-0.89, 2.65, 16.35], [-1.63, 5.36, 16.36], [-3.24, 3.44, 17.63], [-4.26, 0.69, 17.67], [-0.87, 4.26, 18.94], [-1.61, 1.48, 18.95], [-2.51, 3.2, 19.45], [-10.0, 0.46, 19.44], [-3.46, 4.86, 20.12], [-4.08, 2.09, 20.13], [-0.84, 0.26, 21.27], [-1.7, 2.96, 21.44], [-3.31, 0.95, 22.78], [-3.96, 3.75, 22.94], [-5.01, 5.42, 23.01], [-2.35, 2.63, 23.25], [-0.78, 1.47, 23.82], [-1.36, 4.27, 23.91], [-2.96, 2.32, 25.08], [-6.79, 4.76, 6.58], [-8.51, 2.9, 7.83], [-9.15, 0.16, 7.89], [-4.99, 1.8, 8.52], [-7.52, 4.57, 8.32], [-5.96, 3.46, 8.9], [-6.63, 0.79, 8.92], [-8.17, 4.37, 10.2], [-9.21, 1.62, 10.34], [-5.87, 5.19, 11.57], [-6.59, 2.42, 11.58], [-7.5, 4.13, 12.13], [-5.0, 1.39, 12.13], [-8.39, 0.37, 12.67], [-9.13, 3.08, 12.67], [-5.74, 1.16, 13.95], [-6.76, 3.89, 13.99], [-8.37, 1.98, 15.26], [-9.11, 4.69, 15.27], [-5.0, 0.93, 15.81], [-7.5, 3.67, 15.81], [-5.89, 2.65, 16.35], [-6.63, 5.36, 16.36], [-8.24, 3.44, 17.63], [-9.26, 0.69, 17.67], [-5.87, 4.26, 18.94], [-6.61, 1.48, 18.95], [-7.51, 3.2, 19.45], [-4.99, 0.46, 19.45], [-8.46, 4.87, 20.13], [-9.09, 2.09, 20.12], [-5.8, 0.23, 21.28], [-6.7, 2.92, 21.4], [-8.28, 0.91, 22.77], [-9.02, 3.67, 22.69], [-9.94, 5.36, 22.91], [-7.38, 2.65, 23.21], [-5.81, 1.58, 23.82], [-6.46, 4.32, 23.81], [-8.24, 2.54, 24.97], [-9.29, 3.18, 45.26], [-1.15, 0.44, 44.97], [-3.8, 3.18, 45.0], [-7.39, 4.57, 44.9], [-7.39, 1.79, 44.89], [-1.15, 3.18, 44.93], [-3.63, 0.44, 44.79], [-8.57, 0.44, 44.74], [-6.25, 3.18, 44.74], [-4.77, 0.45, 43.4], [-0.45, 3.18, 43.16], [-6.26, 3.19, 42.01], [-8.72, 0.43, 42.0], [-2.49, 1.81, 42.07], [-2.49, 4.55, 42.07], [-6.05, 0.46, 42.06], [-8.97, 3.16, 42.0], [-3.7, 3.18, 42.02], [-1.29, 0.44, 42.09], [-0.04, 3.19, 40.55], [-5.04, 0.45, 40.54], [-1.29, 0.46, 39.1], [-3.79, 3.17, 39.1], [-7.54, 4.55, 39.1], [-7.54, 1.81, 39.1], [-1.15, 3.25, 39.1], [-3.93, 0.38, 39.1], [-8.72, 0.44, 39.1], [-6.35, 3.18, 39.1], [-5.04, 0.45, 37.65], [-0.04, 3.19, 37.65], [-6.29, 3.2, 36.2], [-8.79, 0.43, 36.2], [-2.54, 1.81, 36.2], [-2.54, 4.56, 36.2], [-6.15, 0.51, 36.2], [-8.93, 3.12, 36.2], [-3.72, 3.19, 36.2], [-1.35, 0.43, 36.2], [-0.04, 3.19, 34.75], [-5.04, 0.45, 34.75], [-1.29, 0.46, 33.3], [-3.79, 3.17, 33.3], [-7.54, 4.55, 33.3], [-7.54, 1.81, 33.3], [-1.15, 3.25, 33.3], [-3.93, 0.38, 33.3], [-8.72, 0.44, 33.3], [-6.35, 3.18, 33.3], [-5.03, 0.43, 31.85], [-0.12, 3.21, 31.8], [-6.32, 3.18, 30.38], [-8.85, 0.45, 30.29], [-2.5, 1.81, 30.39], [-2.5, 4.55, 30.38], [-6.06, 0.45, 30.36], [-9.05, 3.18, 30.34], [-3.71, 3.18, 30.34], [-1.34, 0.44, 30.67], [-0.22, 3.21, 28.92], [-4.67, 0.44, 29.14], [-1.22, 0.47, 26.75], [-3.84, 3.17, 27.5], [-7.57, 4.54, 27.53], [-7.54, 1.78, 27.57], [-1.06, 3.25, 27.29], [-3.46, 0.41, 27.82], [-8.75, 0.43, 27.62], [-6.39, 3.18, 27.73], [-9.36, 3.12, 26.53]], "relaxed_positions_A": [[-1.79, 4.76, 6.58], [-3.51, 2.9, 7.83], [-4.15, 0.16, 7.89], [-9.99, 1.8, 8.52], [-2.52, 4.57, 8.32], [-0.96, 3.46, 8.9], [-1.63, 0.79, 8.92], [-3.17, 4.37, 10.2], [-4.21, 1.62, 10.34], [-0.87, 5.19, 11.57], [-1.59, 2.42, 11.58], [-2.5, 4.13, 12.13], [0.0, 1.39, 12.13], [-3.39, 0.37, 12.67], [-4.13, 3.08, 12.67], [-0.74, 1.16, 13.95], [-1.76, 3.89, 13.99], [-3.37, 1.98, 15.26], [-4.11, 4.69, 15.27], [0.0, 0.93, 15.81], [-2.5, 3.67, 15.81], [-0.89, 2.65, 16.35], [-1.63, 5.36, 16.36], [-3.24, 3.44, 17.63], [-4.26, 0.69, 17.67], [-0.87, 4.26, 18.94], [-1.61, 1.48, 18.95], [-2.49, 3.2, 19.51], [-10.0, 0.46, 19.47], [-3.43, 4.89, 20.08], [-4.1, 2.12, 20.09], [-0.8, 0.25, 21.28], [-1.73, 2.98, 21.43], [-3.31, 0.96, 22.74], [-3.95, 3.78, 23.02], [-5.01, 5.45, 23.07], [-2.34, 2.63, 23.29], [-0.76, 1.47, 23.86], [-1.35, 4.28, 23.98], [-2.97, 2.23, 25.11], [-6.79, 4.76, 6.58], [-8.51, 2.9, 7.83], [-9.15, 0.16, 7.89], [-4.99, 1.8, 8.52], [-7.52, 4.57, 8.32], [-5.96, 3.46, 8.9], [-6.63, 0.79, 8.92], [-8.17, 4.37, 10.2], [-9.21, 1.62, 10.34], [-5.87, 5.19, 11.57], [-6.59, 2.42, 11.58], [-7.5, 4.13, 12.13], [-5.0, 1.39, 12.13], [-8.39, 0.37, 12.67], [-9.13, 3.08, 12.67], [-5.74, 1.16, 13.95], [-6.76, 3.89, 13.99], [-8.37, 1.98, 15.26], [-9.11, 4.69, 15.27], [-5.0, 0.93, 15.81], [-7.5, 3.67, 15.81], [-5.89, 2.65, 16.35], [-6.63, 5.36, 16.36], [-8.24, 3.44, 17.63], [-9.26, 0.69, 17.67], [-5.87, 4.26, 18.94], [-6.61, 1.48, 18.95], [-7.49, 3.2, 19.52], [-5.0, 0.46, 19.47], [-8.43, 4.9, 20.08], [-9.1, 2.12, 20.08], [-5.78, 0.22, 21.29], [-6.72, 2.92, 21.42], [-8.27, 0.91, 22.76], [-9.04, 3.68, 22.65], [-9.94, 5.36, 22.99], [-7.41, 2.66, 23.27], [-5.81, 1.6, 23.86], [-6.46, 4.34, 23.84], [-8.31, 2.58, 25.01], [-9.32, 3.19, 45.22], [-1.17, 0.44, 44.93], [-3.83, 3.18, 44.96], [-7.42, 4.57, 44.86], [-7.42, 1.8, 44.85], [-1.17, 3.19, 44.89], [-3.66, 0.44, 44.75], [-8.6, 0.44, 44.7], [-6.28, 3.18, 44.69], [-4.8, 0.45, 43.36], [-0.47, 3.18, 43.12], [-6.28, 3.19, 41.97], [-8.74, 0.43, 41.96], [-2.52, 1.81, 42.03], [-2.52, 4.55, 42.02], [-6.07, 0.46, 42.02], [-9.0, 3.16, 41.95], [-3.72, 3.18, 41.98], [-1.31, 0.44, 42.05], [-0.07, 3.19, 40.51], [-5.06, 0.45, 40.5], [-1.31, 0.46, 39.05], [-3.81, 3.18, 39.05], [-7.56, 4.56, 39.06], [-7.57, 1.82, 39.05], [-1.17, 3.25, 39.05], [-3.95, 0.38, 39.06], [-8.75, 0.45, 39.06], [-6.38, 3.18, 39.06], [-5.07, 0.45, 37.61], [-0.06, 3.19, 37.6], [-6.31, 3.2, 36.16], [-8.81, 0.43, 36.16], [-2.56, 1.81, 36.16], [-2.57, 4.56, 36.16], [-6.17, 0.51, 36.16], [-8.95, 3.13, 36.16], [-3.75, 3.19, 36.16], [-1.38, 0.44, 36.16], [-0.07, 3.19, 34.71], [-5.06, 0.45, 34.71], [-1.31, 0.46, 33.26], [-3.81, 3.18, 33.26], [-7.56, 4.56, 33.26], [-7.57, 1.82, 33.26], [-1.17, 3.25, 33.26], [-3.95, 0.38, 33.26], [-8.75, 0.45, 33.26], [-6.38, 3.18, 33.26], [-5.04, 0.42, 31.8], [-0.11, 3.21, 31.79], [-6.34, 3.18, 30.38], [-8.84, 0.46, 30.27], [-2.53, 1.81, 30.29], [-2.53, 4.56, 30.28], [-6.08, 0.44, 30.32], [-9.06, 3.2, 30.31], [-3.73, 3.18, 30.27], [-1.36, 0.44, 30.52], [-0.36, 3.22, 28.99], [-4.67, 0.43, 29.12], [-1.22, 0.47, 26.78], [-3.86, 3.17, 27.44], [-7.53, 4.55, 27.47], [-7.51, 1.79, 27.5], [-1.15, 3.23, 27.33], [-3.48, 0.4, 27.77], [-8.71, 0.43, 27.53], [-6.37, 3.18, 27.69], [-9.38, 3.14, 26.73]], "largest_force_eV_per_A": 0.067}, "notes_on_the_results": {"warnings": ["The slab of ZnSnF₆ carries a field, by which its levels are put 0.15 eV lower at the interface than in its middle. The values are less sure for that.", "ZnSnF₆'s bare levels, and so the dipole, are those of its partly filled plane, and may be far from a real surface's. So may the line-up, where the crystals hardly bond.", "BaCu₂O₂'s bare levels, and so the dipole, are those of its partly filled plane, and may be far from a real surface's. So may the line-up, where the crystals hardly bond.", "In r²SCAN's narrower gaps the two crystals' bands overlap, so charge that passes between them may make the offsets too small.", "Alone, the slab of BaCu₂O₂ has rearranged, moving an atom of Cu by 1.4 Å, much as in the joined cell. Its bare levels are that slab's, and the work is measured against it."]}, "run_times": ["structure search with the learned potential PET-MAD and D3 (150 atoms): 872 s on 16 vCPUs (AMD EPYC).", "r²SCAN+rVV10 potentials and edges of a bulk crystal in our DFT code, 2 runs (8 to 10 atoms): 4 to 6 s each on 16 vCPUs (AMD EPYC).", "HSE06 band edges of a bulk crystal in our DFT code, 2 runs (8 to 10 atoms): 7 to 13 s each on 16 vCPUs (AMD EPYC).", "r²SCAN+rVV10 relaxation of a slab in our DFT code, 3 runs (70 to 150 atoms): 58 to 488 s each on 16 vCPUs (AMD EPYC, Intel Xeon).", "r²SCAN+rVV10 single point of a slab in our DFT code, 3 runs (70 to 150 atoms): 22 to 176 s each on 16 vCPUs (AMD EPYC)."]}